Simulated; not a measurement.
{"film": "amorphous InGaZnO₄ of low density (4.75 g/cm³)", "defect": "one added Cl", "series": "Added Cl atoms in amorphous InGaZnO₄ of low density (4.75 g/cm³), from site to site", "method": "Plane-wave PAW DFT in our DFT code, at the one k-point (¼, ¼, ¼) and at the film's own fixed lattice. r²SCAN found the structures, with the middle of a smooth cutoff at 330 eV in the searches and then at 540 eV. HSE06, DD-PBE0 and HISS are single points at those structures, at 510 eV. DD-PBE0 has 1/ε∞ = 0.337 of exact exchange, by the film's calculated ε∞, and HISS is a double range-separated hybrid. An even number of electrons was relaxed without spin, and then tested for a lower magnetic state in r²SCAN, but not in the hybrids. \"HSE06, relaxed\" is no single point, but has each structure converged again in HSE06. At each charge DFT relaxed starting structures about the site. Where a first round of those gave a form of the wanted sort, with an even number of electrons, a learned potential proposed more. The lowest form of that sort was taken, which needn't be the lowest in the cell. Where hops were searched, it then settled, step by step, into any lower minimum that it reaches with its charge kept, either over less than 0.2 eV or, if that minimum is no hop away, by a way no higher than its lowest hop. The film wasn't annealed about it. Only the ion Cl⁻ was searched, between the film's atoms or in the place of an O that it pushes out. The first starts lay within about 3.5 Å of the chosen O, and were followed wherever they relaxed to. A hop moves the defect by over 1.5 Å, or changes which anions are bonded to each other. It keeps its charge all the way, and in r²SCAN has a barrier back of at least 0.15 eV. Ways on which the charge leaves for a band weren't aimed at, and don't count. A move of under 2.5 Å counts only if the ion both loses a metal and gains one. Changing places with an O was hardly searched. A hop may only cross the void that it's in, and leaving that can take several times as much, so the lowest doesn't show how mobile it is. A hop's barrier is r²SCAN's highest saddle over the start, with no zero-point energy or correction for images. Where it has several, those within 0.1 eV of that one were tested too, and some lower ones, as where its prefactor is large. Its rate adds the waiting time over any of them that lengthens the wait by a quarter or more in some method. An untested one may still be the slowest. A rate is along that one way, and counts no time in any minimum but the start. A hop's end may fall further. A single hop may be undone, so these aren't the activation energies of diffusion. Climbing-image nudged elastic bands (NEBs) ran towards the likeliest neighbouring minima. A saddle was sought at each hump, and any that converged was relaxed down both sides, until saddles, or NEBs with no hump, joined the two ends, or a few rounds had run. The lowest hops found are given, with each sort of end in turn. Rates are from harmonic transition-state theory with quantum modes and no thermal expansion, times Skodje and Truhlar's tunnelling factor for a parabolic barrier. A prefactor is one saddle's rate divided by exp(−barrier/kT), so it includes the zero-point energy, which the barrier leaves out. Every method's rate has r²SCAN's prefactor, in which any other mode within 15 cm⁻¹ of zero counts as 15. The modes are the whole cell's, at the lower cutoff. Structures and charges are r²SCAN's. A way that was still unjoined after a few rounds of NEBs was dropped, unless those put it under every joined hop, in which case more were run. In, Ga and Zn count as bonded to O, F or N within 2.65, 2.35 and 2.5 Å, and to Cl within 0.35 more. Two anions are bonded within 2.1 Å, or 2.3 with Cl. A metal's count of O leaves out an added O₂. Its bond to O is broken or made if it passes that length by 0.15 Å on both sides.", "film's_making": "The film is modelled by 8 cubic, periodic and stoichiometric cells of 168 atoms, with no surface and no hydrogen of their own. A learned potential cooled each from a melt, at 10 K/ps from 1,900 to 700 K, in a swollen box that it then released, which left it less dense, with wider voids. r²SCAN relaxed the cells to zero pressure, though a cube keeps a shear stress of about 1 GPa, and aged them: it put a vacancy (neutral, and +2) or a proton at each O, or a hydride beside each metal atom, relaxed, undid that and relaxed again, and kept any form that was over 0.04 eV lower with no O–O or metal–metal bond. A wider search can still find lower ones. A sputtered or ALD film isn't made so, and its structure may differ.", "known_errors": "At 14 sites of seven such defects in two compositions, r²SCAN's search was repeated with about twice the starts and paths. Two, of F and Cl in an O's place, found lower starts and hadn't ended. Of the others' 14 lowest barriers, eight stayed within 0.05 eV, and six fell, by 3 to 23%, so a lower hop is often missed. Converged again in cells four times as large, in r²SCAN at the lower cutoff, 13 barriers moved by 0.06 eV (root mean square; 4% of their mean), and one of them by about 20%. Another, which moves 26 atoms, didn't converge there. At the same structures, 94 r²SCAN barriers, none of them O₂'s, differed in VASP by 0.05 eV (root mean square; 4% of their mean), and the oxide ion's by 9%. Against the RPA at the same structures, 131 barriers of F, Cl, N₂ and the oxide ion differed by 8% in r²SCAN, 4% in HSE06, 5% in DD-PBE0 and 14% in HISS (root mean squares, over their mean of 1.3 eV). These defects' prefactors weren't tested, and nor was the harmonic approximation.", "lab_check": "We know of no measured barrier or rate that is surely this defect's, so these values are unchecked.", "cell": {"atoms": "In24 Ga24 Zn24 O96", "side_Å": 13.74, "film's_density_g/cm³": 4.75}, "site": "cell 7, site 148, an O that was chosen at random, apart from its cell's others", "charges": [{"charge": "−1", "start": {"it_is": "a chloride ion", "its_anions": [{"atom": "Cl", "its_metals_(and_how_many_O_each_has)": "In at 2.47 Å (4 O), Zn at 2.80 Å (4 O)", "Bader_charge_e": -0.66}]}, "search": "21 relaxations at neighbouring places, 15 NEBs and 15 saddles, some of which may be the same", "hops": [{"hop": "Cl moves to another place", "its_move_Å": 4.53, "its_metals": {"kept": "none", "lost": "InZn", "gained": "Ga"}, "saddles_on_the_way": 1, "film's_change": {"furthest_move": "Cl by 4.53 Å", "move_over_0.5_Å": "1 Cl, 1 Ga, 1 In and 2 O", "bonds_broken": "1 Ga–O", "bonds_made": "1 In–O, 1 Ga–O and 1 Zn–O"}, "saddle": {"its_unstable_mode_moves_most": "Cl", "its_anions": [{"atom": "Cl", "its_metals_(and_how_many_O_each_has)": "Ga at 2.36 Å (3 O), Zn at 2.49 Å (4 O)", "Bader_charge_e": -0.66}], "atoms_within_3.5_Å_of_the_moving_Cl_xyz": "Cl 0.00 0.00 0.00; Ga 1.82 0.70 1.34; Zn 1.83 -0.72 -1.52; O 2.91 0.04 0.04; O 0.83 1.99 2.32; O 2.01 -2.55 -0.84", "imaginary_wavenumber_cm⁻¹": 50}, "end": {"it_is": "a chloride ion", "its_anions": [{"atom": "Cl", "its_metals_(and_how_many_O_each_has)": "Ga at 2.25 Å (3 O)", "Bader_charge_e": -0.66}]}, "end_over_the_start_eV": {"r²SCAN": 0.18, "HSE06": 0.15, "DD-PBE0": 0.14, "HISS": 0.17, "HSE06, relaxed": 0.15}, "barrier_eV": {"r²SCAN": 0.56, "HSE06": 0.52, "DD-PBE0": 0.53, "HISS": 0.61, "HSE06, relaxed": 0.53}, "barrier's_range_across_methods": {"eV": 0.09, "percent_of_their_mean": 17}, "zero-point_change_eV": -0.01, "rates": {"100 °C": {"prefactor_THz": 2.0, "log10_of_the_rate_per_second": {"r²SCAN": 4.7, "HSE06": 5.3, "DD-PBE0": 5.1, "HISS": 4.0, "HSE06, relaxed": 5.2}, "range_in_decades": 1.3}, "250 °C": {"prefactor_THz": 1.9, "log10_of_the_rate_per_second": {"r²SCAN": 6.9, "HSE06": 7.3, "DD-PBE0": 7.1, "HISS": 6.4, "HSE06, relaxed": 7.2}, "range_in_decades": 0.9}, "400 °C": {"prefactor_THz": 1.9, "log10_of_the_rate_per_second": {"r²SCAN": 8.1, "HSE06": 8.4, "DD-PBE0": 8.3, "HISS": 7.7, "HSE06, relaxed": 8.3}, "range_in_decades": 0.7}}}, {"hop": "Cl moves to another place", "its_move_Å": 3.79, "its_metals": {"kept": "none", "lost": "InZn", "gained": "GaZn"}, "saddles_on_the_way": 2, "film's_change": {"furthest_move": "Cl by 3.79 Å", "move_over_0.5_Å": "1 Cl, 1 In, 1 Zn and 2 O", "bonds_broken": "1 Zn–O", "bonds_made": "1 In–O and 1 Ga–O"}, "saddle": {"its_unstable_mode_moves_most": "Cl", "its_anions": [{"atom": "Cl", "its_metals_(and_how_many_O_each_has)": "Ga at 2.54 Å (4 O)", "Bader_charge_e": -0.72}], "atoms_within_3.5_Å_of_the_moving_Cl_xyz": "Cl 0.00 0.00 0.00; Ga -2.36 0.53 -0.78; Ga 0.18 2.54 -1.00; O -1.24 1.76 -1.93; Zn -0.80 0.22 -3.17; O -2.38 -0.52 -2.29; O 0.52 1.19 3.08; O -0.21 3.31 0.61; O -2.78 1.89 0.37", "imaginary_wavenumber_cm⁻¹": 86}, "end": {"it_is": "a chloride ion", "its_anions": [{"atom": "Cl", "its_metals_(and_how_many_O_each_has)": "Zn at 2.42 Å (3 O), Ga at 2.43 Å (4 O)", "Bader_charge_e": -0.67}]}, "end_over_the_start_eV": {"r²SCAN": -0.24, "HSE06": -0.29, "DD-PBE0": -0.37, "HISS": -0.4, "HSE06, relaxed": -0.28}, "barrier_eV": {"r²SCAN": 0.73, "HSE06": 0.77, "DD-PBE0": 0.7, "HISS": 0.75, "HSE06, relaxed": 0.78}, "barrier's_range_across_methods": {"eV": 0.07, "percent_of_their_mean": 10}, "zero-point_change_eV": 0.0, "rates": {"100 °C": {"prefactor_THz": 0.53, "log10_of_the_rate_per_second": {"r²SCAN": 1.8, "HSE06": 1.3, "DD-PBE0": 2.2, "HISS": 1.6, "HSE06, relaxed": 1.2}, "range_in_decades": 1.0}, "250 °C": {"prefactor_THz": 0.54, "log10_of_the_rate_per_second": {"r²SCAN": 4.7, "HSE06": 4.3, "DD-PBE0": 4.9, "HISS": 4.5, "HSE06, relaxed": 4.2}, "range_in_decades": 0.7}, "400 °C": {"prefactor_THz": 0.54, "log10_of_the_rate_per_second": {"r²SCAN": 6.3, "HSE06": 6.0, "DD-PBE0": 6.5, "HISS": 6.1, "HSE06, relaxed": 5.9}, "range_in_decades": 0.5}}}], "barriers_of_the_other_hops_that_were_found,_in_r²SCAN_at_the_lower_cutoff_eV": [1.38], "notes": ["r²SCAN's search also met a minimum 0.24 eV under the start, with the defect 3.8 Å away and 5 of the atoms moved by over 0.5 Å."]}], "note_on_the_runs": "A run of rough relaxations has up to four, with the time of all and the steps of the longest.", "run_times": ["rough r²SCAN relaxations of a search, in our DFT code, 6 runs (169 atoms): 388 to 1,569 s each on 4 vCPUs (AMD EPYC, Intel Xeon).", "rough r²SCAN bands, with their saddles and descents, in our DFT code, 15 runs (169 atoms): 471 to 5,562 s each on 4 vCPUs (AMD EPYC, Intel Xeon).", "r²SCAN saddle search and single point, in our DFT code, 2 runs (169 atoms): 380 to 755 s each on 8 vCPUs (AMD EPYC 9755).", "single points in HSE06, DD-PBE0, HISS, with the search for lower states, in our DFT code, 4 runs (169 atoms): 42 to 84 s each on one H100.", "HSE06 saddle search and single point, in our DFT code, 2 runs (169 atoms): 53 to 55 s each on one H100.", "r²SCAN relaxation and single point, in our DFT code, 2 runs (169 atoms): 309 to 311 s each on 8 vCPUs (AMD EPYC, AMD EPYC 9755).", "HSE06 relaxation and single point, in our DFT code, 2 runs (169 atoms): 25 to 27 s each on one H100.", "the whole cell's rough r²SCAN force constants, by finite differences, in our DFT code, 3 runs (169 atoms): 211 to 247 s each on one H100."]}